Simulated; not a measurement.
{"film": "amorphous In–Si–Zn oxide (In:Si:Zn = 3:1:2)", "defect": "one H in an oxygen vacancy", "series": "Single H atoms in oxygen vacancies in amorphous In–Si–Zn oxide (In:Si:Zn = 3:1:2), from site to site", "method": "Plane-wave PAW DFT in our DFT code, at the one k-point (¼, ¼, ¼) and at the film's own fixed lattice. r²SCAN found the structures, with the middle of a smooth cutoff at 330 eV in the searches and then at 540 eV. HSE06, DD-PBE0 and HISS are single points at those structures, at 510 eV. DD-PBE0 has 1/ε∞ = 0.282 of exact exchange, by the film's calculated ε∞, and HISS is a double range-separated hybrid. An even number of electrons was relaxed without spin, and then tested for a lower magnetic state in r²SCAN, but in the hybrids only at saddles with a narrow gap. \"HSE06, relaxed\" is no single point, but has each structure converged again in HSE06. At each charge DFT relaxed starting structures about the site, and for a full shell that stayed there a learned potential proposed more. The lowest form at the site was taken, which needn't be the lowest in the cell. Where hops were searched, it then settled, step by step, into any lower minimum that it reaches with its electrons kept, either over less than 0.2 eV or, if that minimum is no hop away, by a way no higher than its lowest hop. Values are for the settled form unless they say otherwise. Only forms with the H on metal were searched, and a hydroxyl beside trapped electrons may lie lower, as one did by 1.1 eV in r²SCAN in a cell of amorphous SnO₂. Further electrons count as the defect's if a metal within 4.2 Å of the H has a good share of them, so their trap may be a new bond beside it. Some starts at −1 moved metals, an O or the H by 1 to 3 Å to make room for one, and how fast such a form arises is unknown. The learned potential followed up only the first round of those starts, and only where that gave a new or lower form. A hop moves an O or H by over 1.5 Å to another site, or changes what an H is bonded to. It keeps any trapped electrons at every minimum and saddle on its way, and in r²SCAN has a barrier back of at least 0.15 eV. Its barrier is r²SCAN's highest saddle over the start, with no zero-point energy or correction for images. Where it has several, those within 0.1 eV of that one were tested too, and some lower ones, as where its prefactor is large. Its rate adds the waiting time over any of them that lengthens the wait by a quarter or more in some method. An untested one may still be the slowest. A rate is along that one way, and counts no time in any minimum but the start. A hop's end may fall further. A single hop may be undone, so these aren't the activation energies of diffusion. Climbing-image nudged elastic bands (NEBs) ran towards the likeliest neighbouring minima. A saddle was sought at each hump, and any that converged was relaxed down both sides, until saddles, or NEBs with no hump, joined the two ends, or a few rounds had run. The lowest hops found are given, with each sort of end in turn. Rates are from harmonic transition-state theory with quantum modes and no thermal expansion, times Skodje and Truhlar's tunnelling factor for a parabolic barrier. A prefactor is one saddle's rate divided by exp(−barrier/kT), so it includes the zero-point energy, which the barrier leaves out. Every method's rate has r²SCAN's prefactor, in which any other mode within 15 cm⁻¹ of zero counts as 15. The modes are the whole cell's, at the lower cutoff. Structures and charges are r²SCAN's. A metal counts as bonded to O and to H within 2.65 and 2.45 Å for In, 2.15 and 1.95 Å for Si and 2.5 and 2.25 Å for Zn. A bond to O is broken or made if it passes that by 0.15 Å on both sides. Coordinates are in Å from the O, the vacant site, the H or the middle of two H.", "film's_making": "The film is modelled by 6 cubic and periodic cells of 145 atoms, with no surface and no hydrogen of their own. They're fully oxidised (In at +3, Si at +4, Zn at +2), so no cation dopes them, and they have no carriers. A learned potential cooled each from a melt, at 30 K/ps from 1,900 to 700 K, at no pressure. Its cations began mixed at random, and cells so small can't show whether they would separate. r²SCAN relaxed the cells to zero pressure, though a cube keeps a shear stress, mostly of 1 to 2 GPa, and aged them: it put a vacancy (neutral, and +2) or a proton at each O, or a hydride beside each metal atom, relaxed, undid that and relaxed again, and kept forms that were over 0.04 eV lower with no O–O or metal–metal bond. A wider search can still find lower ones. A sputtered or ALD film isn't made so, and its structure may differ.", "known_errors": "A random sample of defects was repeated, across some tens of amorphous oxides of In or Sn with various other cations. At the same structures, 55 r²SCAN barriers differed in VASP by 0.04 eV (root mean square; 5% of their mean). Against the RPA at the same structures, 227 barriers differed by 14% of their mean in r²SCAN, 8% in HSE06, 7% in DD-PBE0 and 18% in HISS (root mean squares). On average r²SCAN's were 7% lower, and HISS's 7% higher. The following tests are of the same methods in amorphous In–Ga–Zn oxides, and not in this film. At 34 sites r²SCAN's search was repeated with twice the effort and another seed. Of their 50 lowest barriers, 37 stayed within 0.05 eV. The rest moved by a median of 24%, and three several-fold, mostly as the defect began in another form. At the full cutoff and with opposite finite differences, 12 hops' r²SCAN prefactors moved by 0.08 of a decade (root mean square; 20%), but the harmonic approximation itself wasn't tested. Converged again in cells eight times as large, in r²SCAN at the lower cutoff, 61 barriers moved by 0.10 eV (root mean square; 12% of their mean), and most where the defect rearranges the film widely. Nine more had saddles whose filled level lay over r²SCAN's conduction edge or within 0.3 eV of it, and at least four of those ionised. Even with their electrons kept at the defect, the nine fell by 25% on average (17% in HSE06 at those structures), and two by over 75%.", "lab_check": "Nothing that this method gives for defects in this film has been checked against measurements. Against six measured amorphous oxides with Sn or Mg, HSE06's gaps were on average 31% too narrow, and HISS's and DD-PBE0's 12 and 15% off (root mean squares). What follows is of the same method in oxides of In, Ga and Zn alone. We found no measured barrier or rate that is known to be this defect's, so these values are unchecked. Models of films' anneals and transistors' drift that were built on like calculations have missed their tests against measurements.", "cell": {"atoms": "In30 Si10 Zn20 O85", "side_Å": 12.23, "film's_density_g/cm³": 5.81}, "site": "cell 5, site 90 (In2Si), an O that was chosen at random, apart from its cell's others, but its defect then led to a lower form of the cell, in which it needn't be a typical one", "charges": [{"charge": "+1", "start": {"vacant_O_site_in_the_perfect_film": {"its_metals_(and_how_many_O_each_has)": "Si at 1.64 Å (4 O), In at 2.07 Å (6 O), In at 2.25 Å (6 O)", "Bader_charge_e": -1.51, "electron's_potential_energy_over_the_mean_at_O_eV": -0.3}, "hydrogen_is": "H on metal", "hydrogen": [{"nearest_O_Å": 2.33, "its_metals": "In at 1.83 Å (4 O), In at 1.87 Å (5 O)", "Bader_charge_e": -0.39}]}, "search": "54 relaxations at neighbouring places, 36 NEBs and 36 saddles", "ionising": "It can give electrons to the conduction band, as it becomes a hydroxyl. In r²SCAN the lowest such way found has its top 1.23 eV over the start. That is only an upper bound, and has no rate, since the band lies well over its true edge at this k-point.", "hops": [{"hop": "H moves among the metals", "saddles_on_the_way": 1, "H_moves_Å": [3.15], "film's_change": {"furthest_move": "O by 1.02 Å", "move_over_0.5_Å": "10 O, 2 In and 1 Zn", "bonds_broken": "7 In–O and 2 Zn–O", "bonds_made": "5 In–O and 2 Zn–O"}, "saddle": {"its_unstable_mode_moves_most": "H", "hydrogen": [{"nearest_O_Å": 2.24, "its_metals": "In at 1.81 Å (5 O), In at 2.27 Å (5 O)", "Bader_charge_e": -0.41}], "atoms_within_3.5_Å_of_the_moving_H_xyz": "H 0.00 0.00 0.00; In 0.33 0.72 1.63; O -0.08 0.89 -2.05; In 0.40 -2.23 -0.02; O 0.41 -1.54 2.01; O 2.37 0.75 0.67; In 1.97 0.96 -1.41; O -1.64 -2.03 0.11; O -1.70 0.81 2.41; Si -1.67 1.26 -2.25; O 0.14 3.01 1.08; O 2.32 -2.10 -1.20; O -0.23 -2.74 -2.09; O -2.70 -0.04 -2.17", "imaginary_wavenumber_cm⁻¹": 37}, "end": {"hydrogen_is": "H on metal", "hydrogen": [{"nearest_O_Å": 2.355, "its_metals": "In at 1.79 Å (5 O), In at 1.99 Å (5 O)", "Bader_charge_e": -0.44}]}, "end_over_the_start_eV": {"r²SCAN": 0.12, "HSE06": 0.14, "DD-PBE0": 0.15, "HISS": 0.13, "HSE06, relaxed": 0.15}, "barrier_eV": {"r²SCAN": 0.56, "HSE06": 0.5, "DD-PBE0": 0.49, "HISS": 0.49}, "barrier's_range_across_methods": {"eV": 0.08, "percent_of_their_mean": 15}, "repeats": [{"method": "Exact exchange with RPA correlation in our DFT code, on r²SCAN's orbitals, with a screening cutoff of 200 eV and at the same k-point and structures. The program warns of so coarse a mesh, but in one InGaZnO₄ cell a 2×2×2 one moved a level and two barriers by under 0.01 eV (about 1% of a barrier).", "barrier_eV": 0.5}], "zero-point_change_eV": -0.02, "rates": {"100 °C": {"prefactor_THz": 5.8, "log10_of_the_rate_per_second": {"r²SCAN": 5.2, "HSE06": 6.0, "DD-PBE0": 6.1, "HISS": 6.2}, "range_in_decades": 1.0, "H's_rate_over_D's": 1.3}, "250 °C": {"prefactor_THz": 5.2, "log10_of_the_rate_per_second": {"r²SCAN": 7.3, "HSE06": 7.9, "DD-PBE0": 8.0, "HISS": 8.0}, "range_in_decades": 0.7, "H's_rate_over_D's": 1.2}, "400 °C": {"prefactor_THz": 4.9, "log10_of_the_rate_per_second": {"r²SCAN": 8.5, "HSE06": 8.9, "DD-PBE0": 9.0, "HISS": 9.1}, "range_in_decades": 0.6, "H's_rate_over_D's": 1.1}}, "notes": ["At the saddle, a run in relaxed HSE06 failed."]}, {"hop": "from H on metal to a hydroxyl", "saddles_on_the_way": 1, "H_moves_Å": [1.21], "film's_change": {"furthest_move": "O by 0.21 Å", "bonds_made": "1 Zn–O"}, "saddle": {"its_unstable_mode_moves_most": "H", "hydrogen": [{"nearest_O_Å": 1.346, "next_O_Å": 2.54, "between_those_O_Å": 2.66, "nearest_O's_metals": "Si at 1.67 Å (4 O), In at 2.23 Å (5 O)", "its_metals": "In at 2.04 Å (5 O), In at 2.24 Å (4 O)", "Bader_charge_e": 0.01}], "atoms_within_3.5_Å_of_the_moving_H_xyz": "H 0.00 0.00 0.00; O 0.49 -0.27 -1.22; In 0.90 -0.06 1.83; In -1.78 1.06 0.86; Si -0.87 0.06 -2.14; O -1.63 1.31 -1.45; O 1.28 2.13 1.31; In 2.72 -0.15 -1.22; O -1.90 -1.23 -2.08; O 2.97 -0.38 0.89; O -0.85 -0.58 2.98; O -0.84 -3.11 0.25; O 1.14 -2.33 1.97", "imaginary_wavenumber_cm⁻¹": 1265}, "end": {"hydrogen_is": "a hydroxyl", "hydrogen": [{"nearest_O_Å": 1.009, "next_O_Å": 2.6, "between_those_O_Å": 2.66, "nearest_O's_metals": "Si at 1.71 Å (4 O), In at 2.34 Å (5 O)", "Bader_charge_e": 0.47}], "trapped_electrons": {"of_the_highest_filled_level": "In with 4 O has 14% (and gains 0.46 e), In with 5 O has 13% (and gains 0.50 e)", "closest_of_those_metals": "In–In at 3.00 Å, against 3.33 in the perfect film"}}, "end_over_the_start_eV": {"r²SCAN": 0.48, "HSE06": 0.46, "DD-PBE0": 0.52, "HISS": 0.75, "HSE06, relaxed": 0.44}, "barrier_eV": {"r²SCAN": 0.78, "HSE06": 0.82, "DD-PBE0": 0.88, "HISS": 1.1, "HSE06, relaxed": 0.81}, "barrier's_range_across_methods": {"eV": 0.32, "percent_of_their_mean": 37}, "zero-point_change_eV": -0.11, "rates": {"100 °C": {"prefactor_THz": 840.0, "log10_of_the_rate_per_second": {"r²SCAN": 4.5, "HSE06": 3.8, "DD-PBE0": 3.1, "HISS": 0.1, "HSE06, relaxed": 3.9}, "range_in_decades": 4.4, "H's_rate_over_D's": 3.6}, "250 °C": {"prefactor_THz": 270.0, "log10_of_the_rate_per_second": {"r²SCAN": 7.0, "HSE06": 6.5, "DD-PBE0": 6.0, "HISS": 3.9, "HSE06, relaxed": 6.6}, "range_in_decades": 3.1, "H's_rate_over_D's": 2.3}, "400 °C": {"prefactor_THz": 170.0, "log10_of_the_rate_per_second": {"r²SCAN": 8.4, "HSE06": 8.1, "DD-PBE0": 7.6, "HISS": 6.0, "HSE06, relaxed": 8.1}, "range_in_decades": 2.4, "H's_rate_over_D's": 1.9}}}, {"hop": "from H on metal to a hydroxyl", "saddles_on_the_way": 1, "H_moves_Å": [1.81], "film's_change": {"furthest_move": "O by 0.46 Å"}, "saddle": {"its_unstable_mode_moves_most": "H", "hydrogen": [{"nearest_O_Å": 1.33, "next_O_Å": 2.65, "between_those_O_Å": 3.08, "nearest_O's_metals": "Si at 1.66 Å (4 O), In at 2.22 Å (6 O), In at 2.44 Å (5 O)", "its_metals": "In at 1.92 Å (4 O), In at 1.94 Å (5 O)", "Bader_charge_e": -0.01}], "atoms_within_3.5_Å_of_the_moving_H_xyz": "H 0.00 0.00 0.00; O 0.09 -0.51 1.23; In -0.95 1.31 -1.03; In 1.92 0.07 -0.27; O -0.47 2.49 0.77; O -2.54 -0.06 -0.74; Si -0.66 -0.04 2.63; O 2.08 -2.14 0.09; In 0.49 -2.66 1.63; O 2.16 2.23 -0.62; In -2.51 -2.01 -0.27; O -2.16 0.54 2.42; O 1.53 -0.16 -2.95; O 0.10 -2.98 -1.57; O 3.00 0.82 1.55", "imaginary_wavenumber_cm⁻¹": 1306}, "end": {"hydrogen_is": "a hydroxyl", "hydrogen": [{"nearest_O_Å": 0.982, "next_O_Å": 2.49, "between_those_O_Å": 3.08, "nearest_O's_metals": "Si at 1.68 Å (4 O), In at 2.28 Å (6 O)", "Bader_charge_e": 0.5}], "trapped_electrons": {"of_the_highest_filled_level": "In with 4 O has 18% (and gains 0.63 e), In with 4 O has 12% (and gains 0.42 e)", "closest_of_those_metals": "In–In at 3.05 Å, against 3.33 in the perfect film"}}, "end_over_the_start_eV": {"r²SCAN": 0.82, "HSE06": 0.79, "DD-PBE0": 0.84, "HISS": 1.02}, "barrier_eV": {"r²SCAN": 1.29, "HSE06": 1.34, "DD-PBE0": 1.39, "HISS": 1.58, "HSE06, relaxed": 1.34}, "barrier's_range_across_methods": {"eV": 0.29, "percent_of_their_mean": 21}, "zero-point_change_eV": -0.09, "rates": {"100 °C": {"prefactor_THz": 1700.0, "log10_of_the_rate_per_second": {"r²SCAN": -2.2, "HSE06": -2.8, "DD-PBE0": -3.6, "HISS": -6.1, "HSE06, relaxed": -2.8}, "range_in_decades": 3.8, "H's_rate_over_D's": 4.2}, "250 °C": {"prefactor_THz": 520.0, "log10_of_the_rate_per_second": {"r²SCAN": 2.3, "HSE06": 1.8, "DD-PBE0": 1.3, "HISS": -0.5, "HSE06, relaxed": 1.8}, "range_in_decades": 2.7, "H's_rate_over_D's": 2.3}, "400 °C": {"prefactor_THz": 330.0, "log10_of_the_rate_per_second": {"r²SCAN": 4.9, "HSE06": 4.5, "DD-PBE0": 4.1, "HISS": 2.7, "HSE06, relaxed": 4.5}, "range_in_decades": 2.1, "H's_rate_over_D's": 1.9}}, "notes": ["At the end, relaxing in HSE06 led to another structure, with a move of 0.8 Å, so that has no value."]}]}], "note_on_the_runs": "A run of rough relaxations has up to four, with the time of all and the steps of the longest.", "run_times": ["rough r²SCAN relaxations of a search, in our DFT code, 18 runs (145 atoms): 260 to 1,473 s each on 4 vCPUs (AMD EPYC, AMD EPYC 9755, Intel Xeon).", "rough r²SCAN bands, with their saddles and descents, in our DFT code, 36 runs (145 atoms): 119 to 3,010 s each on 4 vCPUs (AMD EPYC, AMD EPYC 9755, Intel Xeon).", "r²SCAN saddle search and single point, in our DFT code, 4 runs (145 atoms): 283 to 435 s each on 8 vCPUs (Intel Xeon).", "single points in HSE06, DD-PBE0, HISS, with the search for lower states, in our DFT code, 6 runs (145 atoms): 35 to 58 s each on one H100.", "r²SCAN relaxation and single point, in our DFT code, 3 runs (145 atoms): 149 to 322 s each on 8 vCPUs (AMD EPYC, Intel Xeon).", "HSE06 relaxation and single point, in our DFT code, 3 runs (145 atoms): 22 to 37 s each on one H100.", "the whole cell's rough r²SCAN force constants, by finite differences, in our DFT code, 4 runs (145 atoms): 124 to 148 s each on one H100.", "HSE06 saddle search and single point, in our DFT code, 2 runs (145 atoms): 48 to 56 s each on one H100.", "single point with r²SCAN, then the RPA, in our DFT code, 2 runs (145 atoms): 63 to 67 s each on one H100."]}